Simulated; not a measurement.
{"series": "Paramagnetic pairs with an interstitial H in bixbyite Y₂O₃, at the charge 0", "what_changes": "its partner (a small v is a vacancy)", "about": "These values are gathered from the members' own records, and the series may have further members that aren't given here. A pair of members is compared in the methods that have both. The methods disagree on it if two put it in opposite orders, each by more than any stated margin, and it's otherwise too close to tell if one is within that margin. Signs are counted likewise. A percentage is null where the mean size is within the margin. Agreement between methods doesn't show that they're right.", "quantities": [{"quantity": "the principal hyperfine coupling of ¹⁷O, for the shell and along the axis where it's largest in HSE06, in MHz", "methods_and_checks": ["These are calculated by DFT in VASP, in HSE06, a dielectric-dependent PBE0, r²SCAN and PBEsol, all at HSE06's static structure, with no spin–orbit coupling. Even in the hybrids, a small isotropic part can be off by tens of per cent or more for that reason, as each record's tests on radicals show. Each cell has one k-point. For the same spin density a coupling goes as 1/S. Against measured couplings, HSE06's median error in size was 7% for nuclei other than transition-metal guests' own, which passed our check, and 39% for those, which missed it: d³ and d⁵ ions were too small, and the d⁷ and d⁸ ions of Co, Ni and Cu too large."], "members": [{"member": "Al_Y, S = 1/2", "note": "on site 1 of Y's 2 kinds (6 O at a mean 2.28 Å in the crystal); never the lowest charge", "HSE06": -28.2, "DD-PBE0": -28.6, "r²SCAN": -30.3, "PBEsol": -28.6}, {"member": "O_i, S = 1/2", "note": "never the lowest charge", "HSE06": -245.0, "DD-PBE0": -248.0, "r²SCAN": -263.0, "PBEsol": -189.0}], "agreement": {"margin": 1.0, "all methods": {"on_each_member's_sign": {"agree": 2, "disagree": 0}, "on_each_pair's_order": {"agree": 1, "disagree": 0}}, "DD-PBE0 against HSE06": {"on_each_member's_sign": {"agree": 2, "disagree": 0}, "on_each_pair's_order": {"agree": 1, "disagree": 0}, "mean_difference": -1.7, "mean_absolute_difference_as_percent_of_the_mean_size": 1.2, "mean_absolute_difference_in_changes_between_members_as_percent_of_their_mean_size": 1.2}, "r²SCAN against HSE06": {"on_each_member's_sign": {"agree": 2, "disagree": 0}, "on_each_pair's_order": {"agree": 1, "disagree": 0}, "mean_difference": -10.1, "mean_absolute_difference_as_percent_of_the_mean_size": 7.4, "mean_absolute_difference_in_changes_between_members_as_percent_of_their_mean_size": 7.3}, "PBEsol against HSE06": {"on_each_member's_sign": {"agree": 2, "disagree": 0}, "on_each_pair's_order": {"agree": 1, "disagree": 0}, "mean_difference": 27.8, "mean_absolute_difference_as_percent_of_the_mean_size": 20.6, "mean_absolute_difference_in_changes_between_members_as_percent_of_their_mean_size": 26.0}}}, {"quantity": "the principal hyperfine coupling of ⁸⁹Y, for the shell and along the axis where it's largest in HSE06, in MHz", "methods_and_checks": ["These are calculated by DFT in VASP, in HSE06, a dielectric-dependent PBE0, r²SCAN and PBEsol, all at HSE06's static structure, with no spin–orbit coupling. Even in the hybrids, a small isotropic part can be off by tens of per cent or more for that reason, as each record's tests on radicals show. Each cell has one k-point. For the same spin density a coupling goes as 1/S. Against measured couplings, HSE06's median error in size was 7% for nuclei other than transition-metal guests' own, which passed our check, and 39% for those, which missed it: d³ and d⁵ ions were too small, and the d⁷ and d⁸ ions of Co, Ni and Cu too large."], "members": [{"member": "Al_Y, S = 1/2", "note": "on site 1 of Y's 2 kinds (6 O at a mean 2.28 Å in the crystal); never the lowest charge", "HSE06": -73.7, "DD-PBE0": -74.2, "r²SCAN": -73.6, "PBEsol": -70.6}, {"member": "O_i, S = 1/2", "note": "never the lowest charge", "HSE06": 9.25, "DD-PBE0": 9.37, "r²SCAN": 8.01, "PBEsol": 6.95}], "agreement": {"margin": 1.0, "all methods": {"on_each_member's_sign": {"agree": 2, "disagree": 0}, "on_each_pair's_order": {"agree": 1, "disagree": 0}}, "DD-PBE0 against HSE06": {"on_each_member's_sign": {"agree": 2, "disagree": 0}, "on_each_pair's_order": {"agree": 1, "disagree": 0}, "mean_difference": -0.19, "mean_absolute_difference_as_percent_of_the_mean_size": 0.7, "mean_absolute_difference_in_changes_between_members_as_percent_of_their_mean_size": 0.7}, "r²SCAN against HSE06": {"on_each_member's_sign": {"agree": 2, "disagree": 0}, "on_each_pair's_order": {"agree": 1, "disagree": 0}, "mean_difference": -0.57, "mean_absolute_difference_as_percent_of_the_mean_size": 1.6, "mean_absolute_difference_in_changes_between_members_as_percent_of_their_mean_size": 1.6}, "PBEsol against HSE06": {"on_each_member's_sign": {"agree": 2, "disagree": 0}, "on_each_pair's_order": {"agree": 1, "disagree": 0}, "mean_difference": 0.4, "mean_absolute_difference_as_percent_of_the_mean_size": 6.5, "mean_absolute_difference_in_changes_between_members_as_percent_of_their_mean_size": 6.5}}}]}